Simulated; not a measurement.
{"reaction": "HfCl4 + SiH(NH2)3 → HfHCl3 + SiCl(NH2)3", "site": "SiH(NH2)3 stands for a hydride on nitride. The surface is silicon nitride.", "what": "Exchange. It breaks Hf–Cl and Si–H, and makes Hf–H and Si–Cl.", "about": "In area-selective deposition, unwanted growth often starts at a few sites or flaws of the surface that should stay bare. This is one first reaction at such a site, of a precursor, a fragment of one, an inhibitor, a co-reactant or a by-product. The second reactant is a small molecule that stands for one site of a surface, and its other groups only cap the bonds that would go on into the solid. It's free in the gas, so it lacks the solid's stiffness, crowding and neighbouring sites, and a cap that bends round and binds can set a value or a trend. Each molecule is taken as a monomer, though some dimerise, as many of Al's do. The entropies and rates are those of two free molecules, so they don't give a chance of sticking to a surface. The reaction was listed by rule, so the same pair may react faster in another way, and its molecules may never have been made. A complex may be held by a cap, and needn't be the lowest. Formulas show which atoms were joined at the start, and no multiple bonds.", "method": {"program": "PySCF 2.15.1, in Gaussian basis sets with density fitting. Elements beyond Kr have scalar-relativistic core potentials, and lighter ones no relativity.", "search": "The learned potential OrbMol-v2 searched each molecule's shapes, conformers and spins. It sought the path from random guesses with the bonds half made, and by drawing the free molecules together, and followed each saddle down on both sides. Isomers of one complex are taken to interconvert freely.", "structures": "The lowest few forms of each molecule and the lowest path's saddles were relaxed in ωB97X-D3(BJ), in def2-TZVP with def2-SVP on C and H. So were that path's intermediates, and the reactants' complex and the deepest one where the potential binds them by over 34 kJ/mol, in one whole spin. That functional also gave the harmonic vibrations (by finite differences), the dipoles, the Mayer bond orders and the Hirshfeld charges, whose free atoms are spherical, spin-restricted Hartree–Fock ones.", "energies": "Single points on those structures in def2-TZVPD, with no counterpoise correction. ωB97M-V is the main method, and each molecule has the spin that is lowest in it. Open shells are unrestricted, and so is a singlet saddle, pair's complex or molecule with a partly filled d shell, where ωB97X-D3(BJ) finds that lower. Those states were tested for stability only in that functional, from which the others start. The d⁰ molecules of Cr, Ru and Os were tested too, unless a doubt says otherwise, but are taken as open shells only where all four functionals prefer that by 8 kJ/mol or more, since exact exchange favours it. Other singlet molecules are restricted and untested. r²SCAN has no exact exchange, and usually puts barriers too low. Spin–orbit coupling is left out, but for the levels of free O, OH and halogen atoms, which are from separate first-order PBE0 runs in our DFT code.", "CCSD(T)": "On restricted Hartree–Fock orbitals with a frozen core, in def2-TZVPP, plus MP2's change on going to def2-QZVPP. It isn't extrapolated to a complete basis. Transition metals' outer s and p shells, and the d shells of Ga to Br and In to I, are correlated in these valence bases with no counterpoise correction, which overbinds their saddles and complexes (by up to 26 kJ/mol, or 39%, in a few tests in MP2).", "thermal_terms": "Ideal gases at 1 bar, of rigid rotors with unscaled harmonic vibrations, each in one conformer. The entropy of modes under about 100 cm⁻¹ is damped by Grimme's formula. All the methods share these terms.", "rates": "Transition-state theory from the free reactants over each saddle, with Eckart's tunnelling. That is in series with their meeting, as hard spheres 5 Å across, and with the products' parting, by detailed balance with such a meeting (or for a single product, with its falling apart at kT/h). They're forward rates, in the limit of high pressure, with any complex in a steady state. An error of 10 kJ/mol changes one eightfold at 300 °C. The shared entropies' error can be tenfold too, and isn't in the spread."}, "known_errors": ["Against measurements on small molecules, ωB97M-V missed three of our five marks. Its reaction enthalpies are off by 7 kJ/mol on average (8%) in 27 cases with no transition metal, which passed, and by 20 (24%) in 14 with one, which missed. Its 16 rates of abstraction are off threefold on average, which passed. Its 12 other rates are off twentyfold, and their changes between like cases by 106%, which missed. The worst are its only two of transition metals: Ti(NMe2)4 with NH3 is ten million times too slow, for no known reason, and Fe(CO)4 with H2, which changes spin, 20,000 times too fast. Its 20 activation energies are off by 7 kJ/mol (42%), which missed. In that order CCSD(T), which lacks that Ti case, is off by 6%, 16%, elevenfold, eightfold and 21%. Four more cases have no calculated rate. Nearly all the rates are of silanes and germanes, and none is of Mo, W, Ru, Rh or Ir, nor of an exchange between centres, a silylation, an addition to an oxo or a transfer of O.", "In 47 random cases with a rate, most of them small, a separate search from other random starts gave one over ten times higher in 1 (2%), by 300,000 times, and over ten times lower in 2.", "DFT refines only the potential's lowest saddle for a stage, unless that fails. ", "No site's model was checked against a measurement on a surface. So a small difference between two sites may be chance."], "molecules": {"HfCl4": {"spin": "singlet", "reacting_bonds": ["Hf–Cl 2.31 Å, order 1.17"], "charges_e": ["Hf +0.66"], "dipole_D": 0.0, "symmetry_number": 12}, "SiH(NH2)3": {"spin": "singlet", "reacting_bonds": ["Si–H 1.49 Å, order 0.95"], "charges_e": ["Si +0.42"], "dipole_D": 1.11, "symmetry_number": 1}, "HfHCl3": {"spin": "singlet", "reacting_bonds": ["Hf–H 1.83 Å, order 0.98"], "charges_e": ["Hf +0.66"], "dipole_D": 0.1, "symmetry_number": 3}, "SiCl(NH2)3": {"spin": "singlet", "reacting_bonds": ["Si–Cl 2.07 Å, order 1.10"], "charges_e": ["Si +0.44"], "dipole_D": 2.49, "symmetry_number": 1}}, "reaction_enthalpy_at_298_K_kJ_mol": {"ωB97M-V": 77.4, "PW6B95-D3(BJ)": 84.4, "PBE0-D3(BJ)": 82.7, "r²SCAN-D4": 86.0, "CCSD(T)": 86.1, "range": "8.7 kJ/mol, 10% of their mean size", "signs": "agree"}, "of_which_zero_point_kJ_mol": -3.8, "reaction_entropy_at_298_K_J_mol_K": 12.7, "ωB97M-V_reaction_free_energy_at_1_bar_kJ_mol": {"100 °C": 72.4, "200 °C": 70.7, "300 °C": 69.0, "400 °C": 67.1}, "paths": [{"whole_spin": "singlet", "tries": 112, "path": "The lowest found. A lower one may exist.", "stages": [{"saddle_between": "the reactants' complex and the products' complex, by descents in DFT", "imaginary_mode_cm-1": "84i", "enthalpy_over_the_free_reactants_at_298_K_kJ_mol": {"ωB97M-V": -7.0, "PW6B95-D3(BJ)": -7.1, "PBE0-D3(BJ)": -6.3, "r²SCAN-D4": 3.9, "CCSD(T)": -1.0, "range": "11.0 kJ/mol, of values near zero", "signs": "differ"}, "of_which_zero_point_kJ_mol": 6.9, "entropy_at_298_K_J_mol_K": -188.0, "parting": ["Hf–Cl 2.73 Å, order 0.33", "Si–H 2.05 Å, order 0.22"], "forming": ["Hf–H 1.90 Å, order 0.70", "Si–Cl 2.12 Å, order 0.93"], "other_bonds_between_the_two": ["Hf–N 2.33 Å, order 0.43", "Hf–Si 3.02 Å, order 0.15"], "charge_on_the_first_reactants_atoms_e": -0.19, "structure_Å": "Hf 0.00 0.00 0.00; Cl -0.11 1.19 2.06; Cl 2.21 0.18 -0.76; Cl -2.72 0.24 -0.02; Cl -0.26 -2.28 0.50; N -0.55 2.04 -0.99; H 0.15 2.22 -1.70; H -0.63 2.83 -0.37; Si -2.08 1.42 -1.66; H -0.78 -0.16 -1.72; N -3.29 2.63 -1.56; H -3.37 3.37 -2.23; H -3.82 2.80 -0.72; N -2.10 0.99 -3.29; H -1.53 0.25 -3.67; H -2.90 1.22 -3.86"}], "lowest_complexes_found": [{"what": "the reactants' complex", "enthalpy_over_the_free_reactants_at_298_K_kJ_mol": {"ωB97M-V": -153.1, "PW6B95-D3(BJ)": -148.6, "PBE0-D3(BJ)": -146.3, "r²SCAN-D4": -139.5, "range": "13.6 kJ/mol, 9% of their mean size", "signs": "agree"}, "entropy_at_298_K_J_mol_K": -185.7, "parting": ["Hf–Cl 2.44 Å, order 0.88", "Si–H 1.48 Å, order 0.98"], "forming": ["Hf–H 4.16 Å, order 0.00", "Si–Cl 3.29 Å, order 0.04"], "other_bonds_between_the_two": ["Hf–N 2.38 Å, order 0.43", "Hf–N 2.38 Å, order 0.43"], "charge_on_the_first_reactants_atoms_e": -0.41}]}], "rates": {"°C": [100, 200, 300, 400], "log10_rate_constant_cm3_per_molecule_and_s": {"ωB97M-V": [-19.7, -17.4, -15.9, -15.5], "PW6B95-D3(BJ)": [-20.7, -18.1, -16.5, -15.6], "PBE0-D3(BJ)": [-20.5, -18.0, -16.3, -15.6], "r²SCAN-D4": [-21.0, -18.3, -16.8, -16.3], "CCSD(T)": [-21.0, -18.3, -16.7, -16.0], "range": [1.3, 0.9, 0.9, 0.8]}, "ωB97M-V_log10_chance_per_collision": [-10.2, -7.9, -6.5, -6.1], "ωB97M-V_limited_at_300_°C_by": "the products' parting, so this is only a ceiling, and the need to line up can make the real rate far lower", "ωB97M-V_tunnelling_factor_at_the_highest_saddle": [1.0, 1.0, 1.0, 1.0]}, "doubts": ["Some of these results are doubtful; see the notes after them."], "notes_on_the_results": {"doubts": ["The pair has a bound form at -153 kJ/mol in ωB97M-V, far under both the free reactants and the products. Unless only a cap holds that, the molecule may stay on the site instead, or react in another way.", "The highest saddle is also held by another of the model's groups (Hf–N 2.33 Å, order 0.43). Unless that is a neighbouring group of the site itself, a surface may not offer it, so the saddle may lie too low.", "DFT didn't confirm the potential's lowest saddle for a stage of the singlet path, so the one given is from its next, which was up to 39 kJ/mol higher.", "Its highest saddle lies below the free reactants in electronic energy, where transition-state theory overstates the rate. No barrier was sought on the way into the complex before it.", "At 100 °C and 1 bar a complex's free energy in ωB97M-V is 83 kJ/mol under both the free reactants' and the products'. So once collisions have cooled it the pair can be held there, and the products may come far more slowly than this rate, which counts only free reactants."]}, "run_times": ["search over shapes, conformers and spins, with the learned potential OrbMol-v2, 4 runs (5 to 11 atoms): 14 to 35 s each on 4 vCPUs (AMD EPYC, Intel Xeon).", "ωB97X-D3(BJ) relaxations and vibrations, and single points in four functionals, in PySCF, 4 runs (5 to 11 atoms): 129 to 255 s each on 8 vCPUs (AMD EPYC).", "search for a reaction's path, with the learned potential OrbMol-v2 (16 atoms): 513 s on 16 vCPUs (AMD EPYC).", "ωB97X-D3(BJ) saddle search and vibrations, and single points in four functionals, in PySCF (16 atoms): 7,688 s on 16 vCPUs (AMD EPYC).", "ωB97X-D3(BJ) relaxation of a complex, its vibrations, and single points in four functionals, in PySCF (16 atoms): 1,209 s on 16 vCPUs (AMD EPYC).", "CCSD(T) in a triple-zeta basis, and MP2 in that and a quadruple-zeta one, in PySCF (16 atoms): 5,076 s on 32 vCPUs (AMD EPYC).", "CCSD(T) in a triple-zeta basis, and MP2 in that and a quadruple-zeta one, in PySCF, 4 runs (5 to 11 atoms): 132 to 298 s each on 8 vCPUs (AMD EPYC)."]}